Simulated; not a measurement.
{"property": "segregation of a dopant, solute or vacancy to a planar fault", "host": "Al3Sc", "host_structure": "L1₂", "fault": "superlattice intrinsic stacking fault on (1 1 1), with a shift of 1/3[-1 -1 2]", "guest": "Ru on a site of Al", "series": ["Guests on sites of Al at the superlattice intrinsic stacking fault on (1 1 1), with a shift of 1/3[-1 -1 2] in L1₂ Al3Sc"], "definition": "A segregation energy is that of the cell with the guest at a site, less that with it at the reference, 10.6 Å from the fault's middle. A negative one means that the fault binds the guest.", "method": "r²SCAN, with plane waves and PAW, in a fixed periodic cell of 120 sites, in which the faults lie 24 Å apart and the guest 10.0 Å from its images. The learned potential PET-MAD, which knows no charge, relaxed 15 starts, with the guest or its neighbours pushed off each site. r²SCAN relaxed every atom, from each ideal site, keeping each start's symmetry. The plane waves faded out smoothly about a cutoff of 450 eV, with Gaussian smearing of 0.2 eV, and energies are taken to zero width. It was relaxed on 3×3×1 k-points, and its energy is on 7×7×2. The DFT code's search for lower electronic states ran on each final structure, on the coarser mesh, and included magnetic ones. PBEsol and RPBE repeated the main sites as single points on r²SCAN's structures, at 360 and 360 eV. The structures were scaled by 0.996 for PBEsol and 1.013 for RPBE, which brings the pure host to that functional's own volume. There is no spin–orbit coupling, and no vibration or temperature. Neighbours are listed out to 3.53 Å, or to 1.22 times the nearest one's distance if that is more.", "known_errors": "These segregation energies haven't been checked against measurements. Wider or longer cells, or denser k-meshes, moved the energies of ten substitutional solutes in nonmagnetic elemental metals by 0.005 eV (5%) on average, and at most by 0.02. Larger cells weren't tried in compounds. A search with three times the starts and no symmetry changed one of 13 cases drawn at random, none of them an interstitial, by over 0.01 eV. That was Ni in TiN, by 0.06, which can leave its site in several directions. A metal's expansion is an estimate, corrected by the finer mesh's stress and a guessed stiffness, and can differ by 0.05 Å from its relaxed structure's.", "doubts": ["Some of these results are doubtful; see the notes after them."], "segregation_energy_on_the_site_nearest_the_fault's_middle_eV": {"r2SCAN": -0.335, "PBEsol": -0.305, "RPBE": -0.281}, "agreement": "The methods agree on the sign. They span 0.054, or 18% of their mean size.", "sites": [{"height_ang": 1.16, "segregation_energy_eV": {"r2SCAN": -0.335, "PBEsol": -0.305, "RPBE": -0.281}, "r2SCAN": {"without_the_guest": {"neighbours_ang": "2 Al at 2.744, 2 Al at 2.832, 2 Al at 2.854, 2 Sc at 2.891, 1 Sc at 2.910, 1 Sc at 2.919, 2 Al at 3.036", "bader_charge_e": -0.47}, "neighbours_ang": "2 Al at 2.699, 2 Al at 2.747, 2 Al at 2.775, 2 Al at 2.791, 1 Sc at 2.868, 1 Sc at 2.920, 2 Sc at 2.956", "move_off_the_site_ang": 0.12, "segregation_on_the_coarser_mesh_eV": -0.408}}, {"height_ang": 3.5, "segregation_energy_eV": {"r2SCAN": -0.071, "PBEsol": -0.056, "RPBE": -0.048}, "r2SCAN": {"without_the_guest": {"neighbours_ang": "2 Al at 2.854, 2 Al at 2.877, 1 Sc at 2.881, 2 Al at 2.886, 3 Sc at 2.890, 2 Al at 2.903", "bader_charge_e": -0.37}, "neighbours_ang": "2 Al at 2.722, 2 Al at 2.737, 2 Al at 2.772, 2 Al at 2.780, 1 Sc at 2.901, 2 Sc at 2.946, 1 Sc at 2.968", "move_off_the_site_ang": 0.05, "bader_charge_e": -2.51, "segregation_on_the_coarser_mesh_eV": -0.131}}, {"height_ang": 5.86, "segregation_energy_eV": {"r2SCAN": -0.058}, "r2SCAN": {"without_the_guest": {"neighbours_ang": "6 Al at 2.888, 4 Sc at 2.892, 2 Al at 2.891", "bader_charge_e": -0.43}, "neighbours_ang": "4 Al at 2.748, 2 Al at 2.755, 2 Al at 2.761, 1 Sc at 2.931, 3 Sc at 2.941", "move_off_the_site_ang": 0.01, "bader_charge_e": -2.53, "segregation_on_the_coarser_mesh_eV": -0.092}}, {"height_ang": 8.22, "segregation_energy_eV": {"r2SCAN": -0.029}, "r2SCAN": {"without_the_guest": {"neighbours_ang": "8 Al at 2.890, 3 Sc at 2.891, 1 Sc at 2.902", "bader_charge_e": -0.42}, "neighbours_ang": "6 Al at 2.754, 2 Al at 2.758, 1 Sc at 2.924, 2 Sc at 2.944, 1 Sc at 2.949", "move_off_the_site_ang": 0.01, "bader_charge_e": -2.51, "segregation_on_the_coarser_mesh_eV": -0.045}}, {"height_ang": 10.58, "role": "the reference", "stands_at_eV": 0.0, "r2SCAN": {"without_the_guest": {"neighbours_ang": "8 Al at 2.891, 4 Sc at 2.890", "bader_charge_e": -0.42}, "neighbours_ang": "4 Al at 2.755, 4 Al at 2.758, 1 Sc at 2.926, 2 Sc at 2.937, 1 Sc at 2.945", "move_off_the_site_ang": 0.0, "bader_charge_e": -2.5}}], "change_in_the_fault's_energy_for_each_percent_of_those_sites_mJ_per_m2": {"about": "It's an estimate for dilute guests spread at random, with no segregation. One part sums the energies on the 6 atomic planes of Al nearest the fault, and is uncertain by about 2.9, from the reference alone. The other is from the fault's own stress, as each per cent changes the lattice by −0.043%, taken as alike along all axes.", "r2SCAN": -13.8, "its_parts": {"from_the_sites": -15.4, "from_the_lattice": 1.6}}, "relaxation_volume_at_the_reference_from_the_cell's_pressure_r2SCAN_ang3": -2.9, "clean_fault_r2SCAN": {"energy_mJ_per_m2": 224, "expansion_along_the_normal_ang": -0.08, "volume_for_each_site_ang3": 17.03}, "perfect_crystal_r2SCAN": {"space_group": "Pm-3m (221)", "unstrained_cell_to_which_the_indices_refer": {"a_ang": 4.087, "b_ang": 4.087, "c_ang": 4.087, "alpha": 90.0, "beta": 90.0, "gamma": 90.0}, "bulk_modulus_at_fixed_shape_and_sites_GPa": 94}, "structures_r2SCAN": {"about": "The atoms are those nearest the guest, in Å from it, with z along the fault's normal.", "cell_ang": [[8.669, -5.005, 0.0], [0.0, 10.01, 0.0], [-2.89, -1.668, 23.551]], "at_a_height_of_1.16_ang": ["Ru 0.000 0.000 0.000", "Al -2.696 0.057 0.021", "Al -1.400 2.308 0.020", "Al -0.072 1.595 -2.235", "Al -1.418 -0.735 -2.235", "Al -0.025 1.610 2.257", "Al -1.411 -0.786 2.259", "Al 2.789 0.056 0.026", "Al 1.345 -2.447 0.027", "Sc 1.423 -0.820 -2.352", "Sc 1.426 -0.826 2.410", "Sc 1.443 2.578 -0.002", "Sc -1.515 -2.540 -0.001", "Al -2.849 1.645 -2.318", "Al 2.859 1.701 2.370", "Al -0.047 -3.332 2.370", "Al 2.939 1.651 -2.328", "Al 0.038 -3.371 -2.327", "Al -2.913 1.680 2.359", "Al -0.039 0.025 -4.648", "Al 4.285 2.414 0.029", "Al 0.049 -4.921 0.028", "Al 4.293 -0.739 -2.306", "Al 2.788 -3.349 -2.305", "Al 2.865 -3.308 2.354", "Sc -1.483 4.175 -2.256", "Al 1.410 0.866 4.714", "Al -0.046 -1.656 4.715", "Sc -1.486 4.166 2.327", "Sc -4.352 -0.801 2.326"], "at_the_reference": ["Ru 0.000 0.000 0.000", "Al 0.008 -1.591 -2.246", "Al -2.756 0.007 0.006", "Al 2.756 -0.002 0.000", "Al 1.384 -2.383 0.001", "Al -0.006 1.595 2.248", "Al 1.387 0.793 -2.247", "Al -1.384 -0.789 2.252", "Al -1.383 2.389 0.005", "Sc -1.464 0.849 -2.387", "Sc 1.466 -0.844 2.398", "Sc -1.470 -2.545 0.003", "Sc 1.473 2.550 0.001", "Al 2.892 -1.668 -2.356", "Al -2.893 1.674 2.360", "Al -2.898 -1.670 -2.358", "Al 0.000 -3.345 2.364", "Al 2.898 1.676 2.363", "Al 0.001 3.351 -2.359", "Al -1.441 -0.840 -4.701", "Al 0.010 1.671 -4.701", "Al -2.878 -3.320 2.369", "Sc 1.452 -4.159 -2.348", "Sc 4.329 0.826 -2.350", "Sc -1.441 0.837 4.709", "Al -0.009 -1.668 4.709", "Al 2.882 3.325 -2.365", "Al 2.887 -3.331 2.351", "Al -2.884 3.336 -2.347", "Sc -4.328 -0.822 2.359"]}, "notes_on_the_results": {"doubts": ["The two farthest sites differ by 0.029 eV, or 9% of the largest energy near the fault, so the reference is that uncertain."]}, "run_times": ["r²SCAN relaxation of the perfect crystal, in the DFT code (4 atoms): 14 s on 8 vCPUs (AMD EPYC).", "a search of a boundary's structures on the learned potential PET-MAD (40 atoms): 38 s on 16 vCPUs (Intel Xeon).", "r²SCAN relaxation of a fault, with single points of it and of the perfect crystal, in the DFT code (40 atoms): 290 s on 16 vCPUs (AMD EPYC).", "a search of a guest's sites and forms on the learned potential PET-MAD (120 atoms): 35 s on 16 vCPUs (AMD EPYC).", "r²SCAN runs of the wide cell without a guest, in the DFT code, 2 runs (120 atoms): 64 to 127 s each on 16 vCPUs (AMD EPYC).", "r²SCAN relaxation and single point of a guest at one site, in the DFT code, 5 runs (120 atoms): 804 to 1,574 s each on 16 vCPUs (AMD EPYC, Intel Xeon).", "PBEsol search for the perfect crystal's volume, in the DFT code (4 atoms): 5 s on 8 vCPUs (AMD EPYC).", "PBEsol single points on r²SCAN's structures, in the DFT code, 3 runs (120 atoms): 171 to 341 s each on 16 vCPUs (AMD EPYC, Intel Xeon, Intel Xeon 6975P-C).", "RPBE search for the perfect crystal's volume, in the DFT code (4 atoms): 6 s on 8 vCPUs (AMD EPYC).", "RPBE single points on r²SCAN's structures, in the DFT code, 3 runs (120 atoms): 193 to 210 s each on 16 vCPUs (AMD EPYC)."]}